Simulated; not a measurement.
{"reaction": "Ti(CH3)2Cp2 + SiH4 → Ti(SiH3)(CH3)2Cp + CpH", "what": "Silylation in the gas: the SiH3 of SiH4 takes the place of Cp on Ti, and that leaves with its H.", "abbreviations": {"CpH": "cyclopentadiene, C5H6", "Cp": "cyclopentadienyl, C5H5"}, "about": "One reaction of two uncharged molecules in the gas. The first is a precursor for atomic layer or chemical vapour deposition, a fragment of one or the product of its earlier exchanges, and the other a co-reactant, etchant, by-product or radical that it may meet. Such reactions run where doses overlap, and are only analogues of those on a surface. The reaction was listed by rule, so the same pair may react faster in another way, and its molecules may never have been made. Each is taken as a monomer, though some, such as BH3 and many of Al's, dimerise. Formulas show which atoms are joined, and no multiple bonds.", "method": {"program": "PySCF 2.15.1, in Gaussian basis sets with density fitting. Elements beyond Kr have scalar-relativistic core potentials, and lighter ones no relativity.", "search": "The learned potential OrbMol-v2 searched each molecule's shapes, conformers and spins. It sought the path from random guesses with the bonds half made, and by drawing the free molecules together, and followed each saddle down on both sides. Isomers of one complex are taken to interconvert freely.", "structures": "The lowest few forms of each molecule and the lowest path's saddles were relaxed in ωB97X-D3(BJ), in def2-TZVP with def2-SVP on C and H. So were that path's intermediates, and the reactants' complex and the deepest one where the potential binds them by over 34 kJ/mol, in one whole spin. That functional also gave the harmonic vibrations (by finite differences), the dipoles, the Mayer bond orders and the Hirshfeld charges, whose free atoms are spherical, spin-restricted Hartree–Fock ones.", "energies": "Single points on those structures in def2-TZVPD, with no counterpoise correction. ωB97M-V is the main method, and each molecule has the spin that is lowest in it. Open shells are unrestricted, and so is a singlet saddle, pair's complex or molecule with a partly filled d shell, where ωB97X-D3(BJ) finds that lower. Those states were tested for stability only in that functional, from which the others start. The d⁰ molecules of Cr, Ru and Os were tested too, unless a doubt says otherwise, but are taken as open shells only where all four functionals prefer that by 8 kJ/mol or more, since exact exchange favours it. Other singlet molecules are restricted and untested. r²SCAN has no exact exchange, and usually puts barriers too low. Spin–orbit coupling is left out, but for the levels of free O, OH and halogen atoms, which are from separate first-order PBE0 runs in our DFT code.", "thermal_terms": "Ideal gases at 1 bar, of rigid rotors with unscaled harmonic vibrations, each in one conformer. The entropy of modes under about 100 cm⁻¹ is damped by Grimme's formula. All the methods share these terms.", "rates": "Transition-state theory from the free reactants over each saddle, with Eckart's tunnelling. That is in series with their meeting, as hard spheres 5 Å across, and with the products' parting, by detailed balance with such a meeting (or for a single product, with its falling apart at kT/h). They're forward rates, in the limit of high pressure, with any complex in a steady state. An error of 10 kJ/mol changes one eightfold at 300 °C. The shared entropies' error can be tenfold too, and isn't in the spread."}, "known_errors": ["Against measurements on small molecules, ωB97M-V missed three of our five marks. Its reaction enthalpies are off by 7 kJ/mol on average (8%) in 27 cases with no transition metal, which passed, and by 20 (24%) in 14 with one, which missed. Its 16 rates of abstraction are off threefold on average, which passed. Its 12 other rates are off twentyfold, and their changes between like cases by 106%, which missed. The worst are its only two of transition metals: Ti(NMe2)4 with NH3 is ten million times too slow, for no known reason, and Fe(CO)4 with H2, which changes spin, 20,000 times too fast. Its 20 activation energies are off by 7 kJ/mol (42%), which missed. In that order CCSD(T), which lacks that Ti case, is off by 6%, 16%, elevenfold, eightfold and 21%. Four more cases have no calculated rate. Nearly all the rates are of silanes and germanes, and none is of Mo, W, Ru, Rh or Ir, nor of an exchange between centres, a silylation, an addition to an oxo or a transfer of O.", "In 47 random cases with a rate, most of them small, a separate search from other random starts gave one over ten times higher in 1 (2%), by 300,000 times, and over ten times lower in 2.", "DFT refines only the potential's lowest saddle for a stage, unless that fails. "], "molecules": {"Ti(CH3)2Cp2": {"spin": "singlet", "reacting_bonds": ["Ti–C 2.36 Å, order 0.42; summed over that group's 5 donor atoms, 1.91"], "dipole_D": 1.65, "symmetry_number": 2}, "SiH4": {"spin": "singlet", "reacting_bonds": ["H–Si 1.48 Å, order 0.96"], "dipole_D": 0.0, "symmetry_number": 12}, "Ti(SiH3)(CH3)2Cp": {"spin": "singlet", "reacting_bonds": ["Ti–Si 2.56 Å, order 0.89"], "dipole_D": 2.84, "symmetry_number": 1}, "CpH": {"spin": "singlet", "reacting_bonds": ["H–C 1.11 Å, order 0.92"], "dipole_D": 0.49, "symmetry_number": 2}}, "reaction_enthalpy_at_298_K_kJ_mol": {"ωB97M-V": 168.0, "PW6B95-D3(BJ)": 178.2, "PBE0-D3(BJ)": 156.8, "r²SCAN-D4": 165.7, "range": "21.4 kJ/mol, 13% of their mean size", "signs": "agree"}, "of_which_zero_point_kJ_mol": -9.9, "reaction_entropy_at_298_K_J_mol_K": 86.1, "ωB97M-V_reaction_free_energy_at_1_bar_kJ_mol": {"100 °C": 136.4, "200 °C": 128.3, "300 °C": 120.3, "400 °C": 112.3}, "paths": [{"whole_spin": "singlet", "tries": 192, "path": "The lowest that one search found. A lower one may exist.", "another_search": "Those tries were in two searches, of which the other gave a path that DFT didn't confirm whole.", "stages": [{"saddle_between": "the reactants' complex and the products' complex, by descents in DFT", "imaginary_mode_cm-1": "127i", "enthalpy_over_the_free_reactants_at_298_K_kJ_mol": {"ωB97M-V": 215.6, "PW6B95-D3(BJ)": 189.9, "PBE0-D3(BJ)": 189.2, "r²SCAN-D4": 200.4, "range": "26.4 kJ/mol, 13% of their mean size", "signs": "agree"}, "of_which_zero_point_kJ_mol": 18.2, "entropy_at_298_K_J_mol_K": -179.4, "parting": ["Ti–C 2.36 Å, order 0.23; summed over that group's 5 donor atoms, 1.65", "H–Si 2.20 Å, order 0.13"], "forming": ["Ti–Si 2.56 Å, order 0.74", "H–C 1.19 Å, order 0.69"], "other_bonds_between_the_two": ["Ti–H 1.98 Å, order 0.17", "C–Si 2.57 Å, order 0.14"], "charge_on_the_first_reactants_atoms_e": 0.07, "structure_Å": "Ti 0.00 0.00 0.00; C -0.99 0.70 1.93; H -0.98 1.78 2.14; H -0.54 0.22 2.82; H -2.05 0.38 1.90; C 2.11 0.34 -0.89; H 2.09 -0.28 -1.80; H 2.98 -0.01 -0.31; H 2.36 1.37 -1.20; C -0.07 1.33 -2.00; H 0.79 1.52 -2.63; C -0.45 2.16 -0.82; H -0.32 3.25 -0.87; C -1.77 1.61 -0.41; H -2.39 2.03 0.38; C -2.07 0.53 -1.19; H -2.96 -0.09 -1.10; C -1.01 0.35 -2.18; H -0.99 -0.42 -2.94; C 0.30 -2.19 -0.87; H 0.54 -2.33 -1.93; C -1.00 -2.14 -0.30; H -1.94 -2.27 -0.83; C -0.85 -1.92 1.08; H -1.66 -1.83 1.81; C 0.54 -1.84 1.38; H 0.98 -1.70 2.36; C 1.24 -2.05 0.17; H 2.32 -2.05 0.06; Si 1.73 1.11 1.53; H 1.27 1.66 2.85; H 2.51 2.25 0.97; H 0.33 1.95 0.06; H 2.73 0.07 1.91"}]}], "rates": {"°C": [100, 200, 300, 400], "log10_rate_constant_cm3_per_molecule_and_s": {"ωB97M-V": [-45.9, -39.4, -35.0, -32.0], "PW6B95-D3(BJ)": [-42.3, -36.5, -32.7, -30.0], "PBE0-D3(BJ)": [-42.2, -36.4, -32.6, -29.9], "r²SCAN-D4": [-43.8, -37.7, -33.7, -30.8], "range": [3.7, 3.0, 2.4, 2.1]}, "ωB97M-V_log10_chance_per_collision": [-36.6, -30.0, -25.8, -22.7], "ωB97M-V_limited_at_300_°C_by": "a saddle", "ωB97M-V_tunnelling_factor_at_the_highest_saddle": [1.0, 1.0, 1.0, 1.0]}, "doubts": ["Some of these results are doubtful; see the notes after them."], "notes_on_the_results": {"doubts": ["On the potential the singlet saddle's descent towards the products stops in a strained form, about 21 kJ/mol over them. The way between the two wasn't sought, so the barrier may be higher."]}, "run_times": ["search over shapes, conformers and spins, with the learned potential OrbMol-v2 (29 atoms): 190 s on 16 vCPUs (AMD EPYC).", "ωB97X-D3(BJ) relaxations and vibrations, and single points in four functionals, in PySCF, 2 runs (23 to 29 atoms): 3,143 to 4,002 s each on 8 vCPUs (AMD EPYC, Intel Xeon).", "search over shapes, conformers and spins, with the learned potential OrbMol-v2, 3 runs (5 to 23 atoms): 13 to 80 s each on 4 vCPUs (AMD EPYC, Intel Xeon).", "ωB97X-D3(BJ) relaxations and vibrations, and single points in four functionals, in PySCF, 2 runs (5 to 11 atoms): 24 to 154 s each on 4 vCPUs (AMD EPYC).", "search for a reaction's path, with the learned potential OrbMol-v2, 2 runs (34 atoms): 2,164 to 2,823 s each on 16 vCPUs (AMD EPYC, Intel Xeon).", "ωB97X-D3(BJ) saddle search and vibrations, and single points in four functionals, in PySCF, 2 runs (34 atoms): 10,684 to 19,704 s each on 16 vCPUs (AMD EPYC)."]}